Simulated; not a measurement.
{"series": "The size of W on a site of Al in crystals with a gap, at the charge +1", "what_changes": "the host", "about": "These values are gathered from the members' own records, and the series may have further members that aren't given here. A pair of members is compared in the methods that have both. The methods disagree on it if two put it in opposite orders, each by more than any stated margin, and it's otherwise too close to tell if one is within that margin. Signs are counted likewise. A percentage is null where the mean size is within the margin. Agreement between methods doesn't show that they're right.", "quantities": [{"quantity": "the relaxation volume with the Fermi level tied to the conduction band's edge, in Å³", "methods_and_checks": ["Plane-wave PAW DFT, from supercells' stresses, with each method on its own lattice. Against measurements, and as a share of their mean size, HSE06 missed the volumes of 12 dopants in Si, Ge, GaAs and diamond by 20% on average, the pressure shifts of 16 levels in Si, Ge, GaAs and InP by 19%, and the traceless dipoles of 6 defects in Si and diamond by 26%, with every clear sign right. Most of those levels' shifts are largely the band's own. No other host was checked, and so no oxide or nitride."], "members": [{"member": "wurtzite AlN", "HSE06": 12.2, "DD-r²SCAN": 12.5, "r²SCAN": 12.4}, {"member": "α-Al2O3", "HSE06": 17.0, "DD-r²SCAN": 16.8, "r²SCAN": 16.9}], "agreement": {"margin": 0.7, "all methods": {"on_each_member's_sign": {"agree": 2, "disagree": 0}, "on_each_pair's_order": {"agree": 1, "disagree": 0}}, "DD-r²SCAN against HSE06": {"on_each_member's_sign": {"agree": 2, "disagree": 0}, "on_each_pair's_order": {"agree": 1, "disagree": 0}, "mean_difference": 0.05, "mean_absolute_difference_as_percent_of_the_mean_size": 1.7, "mean_absolute_difference_in_changes_between_members_as_percent_of_their_mean_size": 10.4}, "r²SCAN against HSE06": {"on_each_member's_sign": {"agree": 2, "disagree": 0}, "on_each_pair's_order": {"agree": 1, "disagree": 0}, "mean_difference": 0.05, "mean_absolute_difference_as_percent_of_the_mean_size": 1.0, "mean_absolute_difference_in_changes_between_members_as_percent_of_their_mean_size": 6.3}}}]}